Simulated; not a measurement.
{"film": "amorphous In–Zn oxide (In:Zn = 1:5)", "defect": "an oxygen vacancy", "series": "Oxygen vacancies in amorphous In–Zn oxide (In:Zn = 1:5), from site to site", "method": "Plane-wave PAW DFT in our DFT code, at the one k-point (¼, ¼, ¼) and at the film's own fixed lattice. r²SCAN found the structures, with the middle of a smooth cutoff at 330 eV in the searches and then at 540 eV. HSE06, DD-PBE0 and HISS are single points at those structures, at 510 eV. DD-PBE0 has 1/ε∞ = 0.253 of exact exchange, by the film's calculated ε∞, and HISS is a double range-separated hybrid. An even number of electrons was relaxed without spin, and then tested for a lower magnetic state in r²SCAN, but in the hybrids only at saddles with a narrow gap. \"HSE06, relaxed\" is no single point, but has each structure converged again in HSE06. At each charge DFT relaxed starting structures about the site, and for a full shell that stayed there a learned potential proposed more. The lowest form at the site was taken, which needn't be the lowest in the cell. Where hops were searched, it then settled, step by step, into any lower minimum that it reaches with its electrons kept, either over less than 0.2 eV or, if that minimum is no hop away, by a way no higher than its lowest hop. Values are for the settled form unless they say otherwise. A vacancy lies at that O site of the perfect film which is left over when all O are matched to those by the least movement, so it can move while trapped electrons stay on some of the same metals. An ionised one often settles at another site, and its main level then includes that move. Annealing, which wasn't done, would let an ionised one find lower sites and the glass close up further about it, and so raise its levels. A hop moves an O or H by over 1.5 Å to another site, or changes what an H is bonded to. It keeps any trapped electrons at every minimum and saddle on its way, and in r²SCAN has a barrier back of at least 0.15 eV. Its barrier is r²SCAN's highest saddle over the start, with no zero-point energy or correction for images. Where it has several, those within 0.1 eV of that one were tested too, and some lower ones, as where its prefactor is large. Its rate adds the waiting time over any of them that lengthens the wait by a quarter or more in some method. An untested one may still be the slowest. A rate is along that one way, and counts no time in any minimum but the start. A hop's end may fall further. A single hop may be undone, so these aren't the activation energies of diffusion. Climbing-image nudged elastic bands (NEBs) ran towards the likeliest neighbouring minima. A saddle was sought at each hump, and any that converged was relaxed down both sides, until saddles, or NEBs with no hump, joined the two ends, or a few rounds had run. The lowest hops found are given, with each sort of end in turn. Rates are from harmonic transition-state theory with quantum modes and no thermal expansion, times Skodje and Truhlar's tunnelling factor for a parabolic barrier. A prefactor is one saddle's rate divided by exp(−barrier/kT), so it includes the zero-point energy, which the barrier leaves out. Every method's rate has r²SCAN's prefactor, in which any other mode within 15 cm⁻¹ of zero counts as 15. The modes are the whole cell's, at the lower cutoff. Structures and charges are r²SCAN's. In, Ga and Zn count as bonded to O within 2.65, 2.35 and 2.5 Å, and to H within 2.45, 2.2 and 2.25. A bond to O is broken or made if it passes that by 0.15 Å on both sides. Coordinates are in Å from the O, the vacant site, the H or the middle of two H.", "film's_making": "The film is modelled by 6 cubic, periodic and stoichiometric cells of 150 atoms, with no surface and no hydrogen of their own. A learned potential cooled each from a melt, at 30 K/ps from 1,900 to 700 K, at no pressure. Most compositions were cooled more slowly, but those like this one then tend to crystallise. 2 more of this film's cells were dropped for beginning to crystallise. r²SCAN relaxed the cells to zero pressure, though a cube keeps a shear stress of about 1 GPa, and aged them: it put a vacancy (neutral, and +2) or a proton at each O, or a hydride beside each metal atom, relaxed, undid that and relaxed again, and kept any form that was over 0.04 eV lower with no O–O or metal–metal bond. A wider search can still find lower ones. A sputtered or ALD film isn't made so, and its structure may differ.", "known_errors": "At 34 sites r²SCAN's search was repeated with twice the effort and another seed. Of their 50 lowest barriers, 37 stayed within 0.05 eV. The rest moved by a median of 24%, and three several-fold, mostly as the defect began in another form. At the full cutoff and with opposite finite differences, 12 hops' r²SCAN prefactors moved by 0.08 of a decade (root mean square; 20%), but the harmonic approximation itself wasn't tested. Converged again in cells eight times as large, in r²SCAN at the lower cutoff, 61 barriers moved by 0.10 eV (root mean square; 12% of their mean), and most where the defect rearranges the film widely. Nine more had saddles whose filled level lay over r²SCAN's conduction edge or within 0.3 eV of it, and at least four of those ionised. Even with their electrons kept at the defect, the nine fell by 25% on average (17% in HSE06 at those structures), and two by over 75%. At the same structures, 31 r²SCAN barriers differed in VASP by 0.05 eV (root mean square; 6%). Against the RPA at the same structures, 36 barriers of defects with H were on average 12% lower in r²SCAN, and 7 to 8% in HSE06 and DD-PBE0, while HISS's scattered by 12%. For 24 of bare vacancies, the root mean square difference was 5% in HSE06 and DD-PBE0, 10% in r²SCAN and 14% in HISS. ", "lab_check": "We found no measured barrier or rate that is known to be this defect's, so these values are unchecked. Models of films' anneals and transistors' drift that were built on like calculations have missed their tests against measurements.", "cell": {"atoms": "In12 Zn60 O78", "side_Å": 12.18, "film's_density_g/cm³": 5.92}, "site": "cell 5, site 104 (In2Zn2), an O that was chosen at random, apart from its cell's others", "charges": [{"charge": "+2", "start": {"vacant_O_site_in_the_perfect_film": {"its_metals_(and_how_many_O_each_has)": "Zn at 1.98 Å (4 O), In at 2.13 Å (6 O), In at 2.21 Å (6 O), Zn at 2.21 Å (5 O)", "Bader_charge_e": -1.31, "electron's_potential_energy_over_the_mean_at_O_eV": 0.16}}, "search": "13 relaxations at neighbouring places, 32 NEBs and 41 saddles", "hops": [{"hop": "the vacancy moves", "saddles_on_the_way": 1, "film's_change": {"furthest_move": "O by 2.02 Å", "move_over_0.5_Å": "2 O and 2 Zn", "bonds_broken": "1 In–O and 1 Zn–O", "bonds_made": "3 Zn–O"}, "saddle": {"its_unstable_mode_moves_most": "O", "moving_O's_metals": "In at 2.03 Å (5 O), Zn at 2.10 Å (5 O), In at 2.10 Å (5 O)", "atoms_within_3.5_Å_of_the_moving_O_xyz": "O 0.00 0.00 0.00; In -1.63 -1.12 0.48; Zn 0.37 -0.80 -1.90; In 1.82 1.05 0.01; O 0.85 1.19 -2.07; In -0.79 2.31 -1.14; O -1.12 -2.13 -1.33; O 1.62 0.97 2.16; O 0.70 2.89 0.24; Zn 0.24 2.42 2.19; O -2.15 -0.65 2.46; O 2.39 -1.48 -1.84; Zn 1.61 -2.32 1.95", "imaginary_wavenumber_cm⁻¹": 105}, "end": {"metals_about_the_emptied_site": "In3Zn"}, "end_over_the_start_eV": {"r²SCAN": -0.4, "HSE06": -0.44, "DD-PBE0": -0.44, "HISS": -0.47}, "barrier_eV": {"r²SCAN": 0.38, "HSE06": 0.36, "DD-PBE0": 0.37, "HISS": 0.41, "HSE06, relaxed": 0.37}, "barrier's_range_across_methods": {"eV": 0.05, "percent_of_their_mean": 14}, "zero-point_change_eV": -0.02, "rates": {"100 °C": {"prefactor_THz": 8.0, "log10_of_the_rate_per_second": {"r²SCAN": 7.8, "HSE06": 8.0, "DD-PBE0": 8.0, "HISS": 7.3, "HSE06, relaxed": 8.0}, "range_in_decades": 0.7}, "250 °C": {"prefactor_THz": 7.5, "log10_of_the_rate_per_second": {"r²SCAN": 9.3, "HSE06": 9.4, "DD-PBE0": 9.4, "HISS": 8.9, "HSE06, relaxed": 9.3}, "range_in_decades": 0.5}, "400 °C": {"prefactor_THz": 7.3, "log10_of_the_rate_per_second": {"r²SCAN": 10.1, "HSE06": 10.1, "DD-PBE0": 10.1, "HISS": 9.8, "HSE06, relaxed": 10.1}, "range_in_decades": 0.4}}, "notes": ["At the end, relaxing in HSE06 led to another structure, with a move of 0.6 Å, so that has no value."]}, {"hop": "the vacancy moves", "saddles_on_the_way": 2, "at_the_highest": "a rearrangement on the way", "film's_change": {"furthest_move": "Zn by 2.15 Å", "move_over_0.5_Å": "11 Zn, 3 O and 1 In", "bonds_broken": "1 In–O and 14 Zn–O", "bonds_made": "12 Zn–O"}, "saddle": {"its_unstable_mode_moves_most": "Zn", "moving_O's_metals": "In at 2.07 Å (5 O), In at 2.12 Å (6 O), In at 2.19 Å (5 O)", "atoms_within_3.5_Å_of_the_moving_O_xyz": "O 0.00 0.00 0.00; In -1.10 -1.75 0.01; In -0.24 1.52 -1.46; In 2.17 0.03 -0.34; O 1.26 0.12 -2.37; O 2.19 0.14 1.77; O 1.83 2.16 -0.33; Zn -1.39 1.41 2.16; O -1.65 -1.51 2.03; Zn 1.50 2.15 1.69; O -0.42 -2.76 -1.72; Zn 1.05 -1.80 -2.54; O -2.02 0.80 -2.48; Zn 1.19 -0.89 3.09; O -0.26 0.40 3.42; O -3.12 -1.52 -0.37", "imaginary_wavenumber_cm⁻¹": 49}, "end": {"metals_about_the_emptied_site": "In2Zn2"}, "end_over_the_start_eV": {"r²SCAN": 0.09, "HSE06": 0.11, "DD-PBE0": 0.11, "HISS": 0.08, "HSE06, relaxed": 0.11}, "barrier_eV": {"r²SCAN": 0.79, "HSE06": 0.87, "DD-PBE0": 0.87, "HISS": 1.01, "HSE06, relaxed": 0.87}, "barrier's_range_across_methods": {"eV": 0.22, "percent_of_their_mean": 24}, "zero-point_change_eV": -0.05, "rates": {"100 °C": {"prefactor_THz": 35.0, "log10_of_the_rate_per_second": {"r²SCAN": 2.8, "HSE06": 1.8, "DD-PBE0": 1.8, "HISS": -0.1, "HSE06, relaxed": 1.8}, "range_in_decades": 2.9}, "250 °C": {"prefactor_THz": 29.0, "log10_of_the_rate_per_second": {"r²SCAN": 5.8, "HSE06": 5.1, "DD-PBE0": 5.1, "HISS": 3.7, "HSE06, relaxed": 5.1}, "range_in_decades": 2.1}, "400 °C": {"prefactor_THz": 27.0, "log10_of_the_rate_per_second": {"r²SCAN": 7.5, "HSE06": 6.9, "DD-PBE0": 6.9, "HISS": 5.9, "HSE06, relaxed": 6.9}, "range_in_decades": 1.6}}}, {"hop": "the vacancy moves", "saddles_on_the_way": 2, "film's_change": {"furthest_move": "O by 2.23 Å", "move_over_0.5_Å": "7 O, 9 Zn and 1 In", "bonds_broken": "15 Zn–O", "bonds_made": "2 In–O and 12 Zn–O"}, "saddle": {"its_unstable_mode_moves_most": "O", "moving_O's_metals": "Zn at 1.86 Å (3 O), Zn at 1.98 Å (4 O), Zn at 2.31 Å (5 O), In at 2.39 Å (6 O)", "atoms_within_3.5_Å_of_the_moving_O_xyz": "O 0.00 0.00 0.00; Zn 1.65 -0.65 -0.56; Zn 0.53 1.68 0.89; Zn -0.59 -2.21 0.30; In -1.47 0.73 -1.73; O -2.43 1.03 0.09; O 0.81 -2.33 -1.17; O -1.91 -1.55 -1.36; O 1.75 2.37 -0.43; Zn -2.85 -0.80 0.37; Zn 0.86 -0.67 2.84; O 1.01 1.24 2.80; O -2.06 -1.86 1.66; O -0.87 3.01 1.26; O 2.35 -1.45 1.95; Zn -2.27 1.75 1.85; O -0.76 2.75 -1.96", "imaginary_wavenumber_cm⁻¹": 61}, "end": {"metals_about_the_emptied_site": "Zn4"}, "end_over_the_start_eV": {"r²SCAN": 0.15, "HSE06": 0.2, "DD-PBE0": 0.2, "HISS": 0.27}, "barrier_eV": {"r²SCAN": 0.86, "HSE06": 0.95, "DD-PBE0": 0.95, "HISS": 1.06, "HSE06, relaxed": 0.94}, "barrier's_range_across_methods": {"eV": 0.2, "percent_of_their_mean": 21}, "zero-point_change_eV": -0.04, "other_saddles_that_slow_it": [{"over_r²SCAN's_highest_eV": {"r²SCAN": -0.06, "HSE06": -0.08, "DD-PBE0": -0.08, "HISS": -0.06}, "imaginary_wavenumber_cm⁻¹": 49, "zero-point_change_eV": -0.05, "prefactor_THz": {"100 °C": 35.0, "250 °C": 29.0, "400 °C": 27.0}}], "rates": {"100 °C": {"prefactor_THz": 29.0, "log10_of_the_rate_per_second": {"r²SCAN": 1.8, "HSE06": 0.7, "DD-PBE0": 0.6, "HISS": -0.9, "HSE06, relaxed": 0.7}, "range_in_decades": 2.8}, "250 °C": {"prefactor_THz": 27.0, "log10_of_the_rate_per_second": {"r²SCAN": 5.1, "HSE06": 4.3, "DD-PBE0": 4.2, "HISS": 3.1, "HSE06, relaxed": 4.3}, "range_in_decades": 2.0}, "400 °C": {"prefactor_THz": 26.0, "log10_of_the_rate_per_second": {"r²SCAN": 6.9, "HSE06": 6.2, "DD-PBE0": 6.2, "HISS": 5.3, "HSE06, relaxed": 6.3}, "range_in_decades": 1.5}}, "notes": ["At the end, relaxing in HSE06 led to another structure, with a move of 1.1 Å, so that has no value.", "Its rates count the other saddle given too, while the barrier and the prefactor beside them are those of r²SCAN's highest alone. A height over it is from single points at both saddles, as the search left them, with spin tested only at a narrow gap. Relaxed HSE06 takes HSE06's."]}]}, {"charge": "0", "start": {"vacant_O_site_in_the_perfect_film": {"its_metals_(and_how_many_O_each_has)": "Zn at 1.98 Å (4 O), In at 2.13 Å (6 O), In at 2.21 Å (6 O), Zn at 2.21 Å (5 O)", "Bader_charge_e": -1.31, "electron's_potential_energy_over_the_mean_at_O_eV": 0.16}, "trapped_electrons": {"of_the_highest_filled_level": "Zn with 3 O has 14% (and gains 0.40 e), In with 5 O has 13% (and gains 0.52 e)", "closest_of_those_metals": "Zn–In at 2.90 Å, against 3.39 in the perfect film"}}, "search": "14 relaxations at neighbouring places, 12 NEBs and 12 saddles", "ionising": "It can give electrons to the conduction band. In r²SCAN the lowest such way found has its top 0.12 eV over the start. That is only an upper bound, and has no rate, since the band lies well over its true edge at this k-point.", "hops": "None with a converged saddle and its electrons trapped all the way was found within about 3.5 eV, which doesn't show that there is none."}], "note_on_the_runs": "A run of rough relaxations has up to four, with the time of all and the steps of the longest.", "run_times": ["rough r²SCAN relaxations of a search, in our DFT code, 8 runs (149 atoms): 38 to 259 s each on 8 vCPUs (AMD EPYC).", "rough r²SCAN bands, with their saddles and descents, in our DFT code, 44 runs (149 atoms): 79 to 797 s each on 8 vCPUs (AMD EPYC, Intel Xeon).", "r²SCAN saddle search and single point, in our DFT code, 4 runs (149 atoms): 142 to 242 s each on 8 vCPUs (AMD EPYC).", "single points in HSE06, DD-PBE0, HISS, with the search for lower states, in our DFT code, 6 runs (149 atoms): 446 to 518 s each on 16 vCPUs (AMD EPYC).", "HSE06 saddle search and single point, in our DFT code, 3 runs (149 atoms): 421 to 604 s each on 16 vCPUs (AMD EPYC, Intel Xeon).", "r²SCAN relaxation and single point, in our DFT code, 3 runs (149 atoms): 118 to 149 s each on 8 vCPUs (AMD EPYC).", "HSE06 relaxation and single point, in our DFT code, 3 runs (149 atoms): 296 to 368 s each on 16 vCPUs (AMD EPYC).", "the whole cell's rough r²SCAN force constants, by finite differences, in our DFT code, 4 runs (149 atoms): 119 to 145 s each on one H200.", "single points in r²SCAN, HSE06, DD-PBE0, HISS, with the search for lower states, in our DFT code, 2 runs (149 atoms): 39 to 44 s each on one H100."]}